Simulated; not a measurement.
{"material": "R-3c NdAlO₃(10-14) on P-4m2 Si₃Ge(112) [diamond structure (110)]", "family": "junctions of semiconductors and insulators", "design": {"substrate": "Si3Ge", "film": "NdAlO3", "fit": 1}, "method": "One abrupt interface between two stoichiometric slabs in vacuum, at 0 K, with the film strained to the substrate. Indices are on the axes of each space group's standard setting. Each crystal was relaxed beforehand in r²SCAN+rVV10 in VASP. The learned potential PET-MAD ranked its faces and endings, and with D3 chose the arrangement, and but for magnetic metals and some other magnets set the film's thinning and inner displacements and each slab's far face, which DFT holds as they are. r²SCAN+rVV10 in our DFT code (PAW, 480 eV, dipole correction) relaxed up to 6 Å on each side of the interface, and the same atoms of each slab alone, for up to three pairs of endings. The values are those of the pair with the highest work of separation less the cost of its two cuts, which is the potential's less what the bare slabs gain in DFT. Band edges are those of the unstrained bulk crystals in HSE06, plus any spin–orbit shift from r²SCAN in VASP, lined up by the atoms' potentials in each slab's middle, and followed to the interface along any field there.", "check_against_measurements": {"summary": "The valence offsets were compared with published measurements on 103 pairs, whatever face was measured, and the conduction offsets on 40, many of them derived from measured gaps. They were 0.91 and 0.93 eV off (root mean square). Half of the valence offsets were within 0.38 eV, but 19 missed by over 1 eV, and the worst by 3.9 eV. Sorted afterwards, those with a face that is said to be made neutral by a partly filled plane, or with a warning of a field, did no better than predicting no change, and those with a gap of over 6 eV were about 1.2 eV off. The work and the dipole are unchecked. About a fifth of the library was added after this comparison: most of its magnets, ordered alloys and semimetals, every crystal of over 24 atoms, and those with Pr, Nd or a noble gas.", "properties": {"valence offset": {"bar": "missed, with a mean error in a change of 0.92 eV, against a bar of 0.35 and 1.76 for predicting no change", "least_change_taken_as_resolved": "0.95 eV"}, "conduction offset": {"bar": "missed, with a mean error in a change of 0.70 eV, against a bar of 0.35 and 1.42 for predicting no change", "least_change_taken_as_resolved": "0.95 eV"}}}, "warnings": ["The 4f electrons of Nd are held in the core, as for a trivalent atom, by pslibrary's PAW files with an added f projector that was set by agreement with VASP.", "Si₃Ge is a small ordered cell, which stands for a crystal whose mixed atoms are usually disordered. Its gap and band edges may differ from a random one's by a few tenths of an eV.", "In real NdAlO₃, 4f levels can lie inside this gap, which may then be narrower by half an eV or more, and neither code has them.", "Nothing tests how far the two crystals would react in time, or whether this interface could be grown. Other faces, endings or oxygen contents can give very different values."], "caution": "Some of these results are doubtful; see the notes after them.", "substrate": {"formula": "Si3Ge", "space_group": "P-4m2", "lattice_lengths_A": [3.868, 3.868, 5.496], "face": "(112)", "cells_in_the_ending": 1, "outer_planes_before_relaxing": "Si₃Ge, Si₃Ge at 2.0 Å", "on_the_relaxed_bare_face": "each element's outermost atom lies at a depth of 0.0 Å for Ge and 0.3 Å for Si", "hse06_gap_eV": 0.82, "r2scan_rvv10_gap_without_spin_orbit_coupling_eV": 0.47, "spin_orbit_coupling_included": true, "bare_ionisation_energy_eV": 5.23, "bare_electron_affinity_eV": 4.41}, "film": {"formula": "NdAlO3", "space_group": "R-3c", "lattice_lengths_A": [5.316, 5.316, 12.875], "face": "(10-14)", "cells_in_the_ending": 1, "outer_planes_before_relaxing": "O₂, Nd₂Al₂O₂ at 1.2 Å, O₄ at 2.5 Å (the cut goes through a plane of O₄, and leaves it partly filled, with O₂)", "on_the_relaxed_bare_face": "each element's outermost atom lies at a depth of 0.0 Å for O, 0.9 Å for Nd and 1.0 Å for Al", "note": "The lattice lengths are the unstrained crystal's, and the bare levels the strained film's.", "hse06_gap_eV": 5.68, "r2scan_rvv10_gap_without_spin_orbit_coupling_eV": 4.71, "spin_orbit_coupling_included": true, "bare_ionisation_energy_eV": 7.77, "bare_electron_affinity_eV": 2.09}, "fit": "1 cell of NdAlO₃(10-14) on 1 of Si₃Ge(112), with [1-210] along [1-10], in 42.4 Å² and 122 atoms; the film is strained by +3.5% and +2.9% in the plane and −1.7% along its normal", "values": {"valence_offset_eV": -4.26, "conduction_offset_eV": 0.59, "work_of_separation_J_per_m2": 1.87, "shortest_distance_across_A": 1.75, "interface_dipole_eV": -1.72, "alignment": "straddling (type I), with the lower conduction edge in Si₃Ge and the higher valence edge in Si₃Ge"}, "standard_errors": {}, "definitions": {"valence_offset_eV": "The film's valence edge less the substrate's.", "conduction_offset_eV": "The film's conduction edge less the substrate's.", "work_of_separation_J_per_m2": "The energy to part the interface into two relaxed slabs, with the film still strained.", "shortest_distance_across_A": "The shortest distance between an atom of the substrate and one of the film.", "interface_dipole_eV": "How far joining raises the film's levels against the substrate's, from where a common vacuum level puts them."}, "search": ["the learned potential PET-MAD, with D3's dispersion, relaxed 32 placings, and has a work of separation of 1.86 J/m² for this one", "Si₃Ge ends, before relaxing and in one cell of its face, in Si₃Ge, Si₃Ge at 2.0 Å", "NdAlO₃ ends, before relaxing and in one cell of its face, in O₂, Nd₂Al₂O₂ at 1.2 Å, O₄ at 2.5 Å (the cut goes through a plane of O₄, and leaves it partly filled, with O₂)", "Si₃Ge's indices are on its ordered cell's axes, and its (112) is the (110) face of its parent diamond structure", "the far face of Si₃Ge, away from the interface, is capped with hydrogen, which the count of atoms includes", "the potential has no spin, and was given La in place of Nd"], "other_endings": [], "bonding": "shortest distance across 1.75 Å (O–Si, the film's atom first); contacts within 1.17 times their covalent radii and 0.7 Å of both atoms' shortest: O–Si 4.7 per nm² at 1.75–1.76 Å, Nd–Ge 2.4 per nm² at 3.10 Å, Nd–Si 2.4 per nm² at 3.20 Å", "structure": {"cell_A": [[5.47, 0.0, 0.0], [0.0, 7.754, 0.0], [0.0, 0.0, 56.0]], "symbols": "Si Ge Si Si Si Ge Si Si Si Ge Si Si Si Ge Si Si Si Ge Si Si Si Ge Si Si Si Ge Si Si Si Ge Si Si Si Ge Si Si Si Ge Si Si Si Ge Si Si Si Ge Si Si H H H H O O Nd Nd Al Al O O O O O O Nd Nd Al Al O O O O O O Nd Nd Al Al O O O O O O Nd Nd Al Al O O O O O O Nd Nd Al Al O O O O O O Nd Nd Al Al O O O O O O Nd Nd Al Al O O O O", "substrate_atoms": 52, "positions_from_the_learned_potential_A": [[1.41, 3.8, 8.28], [2.72, 5.78, 8.3], [2.72, 1.87, 8.32], [1.35, 7.72, 8.32], [4.11, 1.85, 10.2], [0.01, 3.82, 10.21], [5.47, 7.69, 10.23], [4.1, 5.77, 10.24], [1.37, 7.66, 12.14], [2.73, 1.87, 12.16], [2.74, 5.75, 12.16], [1.37, 3.84, 12.18], [4.1, 5.72, 14.07], [0.0, 7.68, 14.09], [0.0, 3.8, 14.09], [4.1, 1.89, 14.11], [1.37, 3.79, 16.01], [2.74, 5.75, 16.03], [2.74, 1.88, 16.03], [1.37, 7.71, 16.05], [4.1, 1.86, 17.95], [0.0, 3.82, 17.97], [0.0, 7.7, 17.97], [4.1, 5.78, 17.99], [1.37, 7.69, 19.89], [2.74, 1.89, 19.91], [2.74, 5.77, 19.91], [1.37, 3.85, 19.93], [4.1, 5.76, 21.83], [0.0, 7.72, 21.85], [0.0, 3.84, 21.85], [4.1, 1.92, 21.87], [1.37, 3.83, 23.77], [2.74, 5.79, 23.79], [2.74, 1.91, 23.79], [1.37, 7.75, 23.8], [4.09, 1.89, 25.72], [0.01, 3.83, 25.75], [5.46, 7.73, 25.7], [4.11, 5.8, 25.74], [1.35, 7.69, 27.59], [2.74, 1.88, 27.71], [2.72, 5.79, 27.63], [1.37, 3.87, 27.73], [3.9, 5.83, 29.63], [0.19, 7.58, 29.63], [5.35, 4.02, 29.59], [4.25, 1.73, 29.61], [0.53, 3.8, 7.08], [3.62, 5.8, 7.06], [3.58, 1.84, 7.09], [0.48, 7.72, 7.1], [1.02, 1.0, 48.94], [3.12, 4.87, 48.93], [2.05, 6.77, 48.03], [2.09, 2.9, 48.03], [4.59, 4.85, 47.86], [5.02, 0.97, 47.86], [4.88, 6.78, 47.94], [4.74, 2.9, 47.94], [3.3, 0.92, 46.95], [0.84, 4.79, 46.95], [3.61, 4.9, 46.35], [0.53, 1.03, 46.35], [4.79, 2.91, 45.32], [4.82, 6.78, 45.32], [2.08, 0.98, 45.32], [2.06, 4.85, 45.32], [2.17, 2.91, 45.34], [1.97, 6.79, 45.34], [0.52, 4.78, 44.2], [3.62, 0.9, 44.2], [0.9, 1.06, 43.79], [3.24, 4.94, 43.79], [2.05, 6.8, 42.68], [2.09, 2.92, 42.68], [4.8, 4.86, 42.68], [4.8, 0.98, 42.68], [4.97, 6.8, 42.68], [4.64, 2.92, 42.68], [3.23, 0.92, 41.58], [0.91, 4.8, 41.58], [3.64, 4.95, 41.19], [0.49, 1.07, 41.19], [4.79, 2.95, 40.09], [4.82, 6.83, 40.09], [2.07, 1.01, 40.09], [2.07, 4.89, 40.09], [2.24, 2.95, 40.09], [1.9, 6.83, 40.09], [0.49, 4.83, 38.99], [3.64, 0.95, 38.99], [0.91, 1.1, 38.6], [3.23, 4.97, 38.6], [2.05, 6.85, 37.49], [2.09, 2.98, 37.49], [4.8, 4.92, 37.49], [4.8, 1.04, 37.49], [4.97, 6.85, 37.49], [4.64, 2.98, 37.49], [3.29, 0.96, 36.31], [0.84, 4.82, 36.31], [3.59, 5.0, 35.98], [0.54, 1.13, 35.97], [4.81, 3.0, 34.89], [4.81, 6.86, 34.88], [2.08, 1.03, 34.84], [2.06, 4.94, 34.84], [2.18, 2.98, 34.8], [1.95, 6.86, 34.84], [0.59, 4.86, 33.68], [3.54, 0.93, 33.68], [0.9, 1.12, 33.23], [3.24, 5.01, 33.26], [2.07, 6.9, 32.12], [2.13, 3.02, 32.24], [4.85, 4.93, 32.3], [4.75, 1.04, 32.32], [4.91, 6.86, 32.4], [4.66, 2.99, 32.44], [3.37, 1.26, 31.04], [0.71, 4.55, 31.02]], "relaxed_positions_A": [[1.41, 3.8, 8.28], [2.72, 5.78, 8.3], [2.72, 1.87, 8.32], [1.35, 7.72, 8.32], [4.11, 1.85, 10.2], [0.01, 3.82, 10.21], [5.47, 7.69, 10.23], [4.1, 5.77, 10.24], [1.37, 7.66, 12.14], [2.73, 1.87, 12.16], [2.74, 5.75, 12.16], [1.37, 3.84, 12.18], [4.1, 5.72, 14.07], [0.0, 7.68, 14.09], [0.0, 3.8, 14.09], [4.1, 1.89, 14.11], [1.37, 3.79, 16.01], [2.74, 5.75, 16.03], [2.74, 1.88, 16.03], [1.37, 7.71, 16.05], [4.1, 1.86, 17.95], [0.0, 3.82, 17.97], [0.0, 7.7, 17.97], [4.1, 5.78, 17.99], [1.37, 7.69, 19.89], [2.74, 1.89, 19.91], [2.74, 5.77, 19.91], [1.37, 3.85, 19.93], [4.1, 5.76, 21.83], [0.0, 7.72, 21.85], [0.0, 3.84, 21.85], [4.1, 1.92, 21.87], [1.37, 3.83, 23.77], [2.74, 5.79, 23.79], [2.74, 1.91, 23.79], [1.37, 7.75, 23.8], [4.09, 1.91, 25.72], [0.01, 3.84, 25.74], [5.45, 7.74, 25.71], [4.11, 5.79, 25.74], [1.38, 7.71, 27.58], [2.74, 1.91, 27.71], [2.73, 5.79, 27.64], [1.36, 3.88, 27.73], [3.93, 5.87, 29.64], [0.21, 7.63, 29.62], [5.34, 4.01, 29.6], [4.24, 1.75, 29.59], [0.53, 3.8, 7.08], [3.62, 5.8, 7.06], [3.58, 1.84, 7.09], [0.48, 7.72, 7.1], [1.02, 0.96, 48.82], [3.12, 4.83, 48.82], [2.05, 6.73, 47.92], [2.09, 2.86, 47.92], [4.59, 4.81, 47.75], [5.02, 0.93, 47.75], [4.88, 6.74, 47.83], [4.73, 2.86, 47.82], [3.3, 0.88, 46.84], [0.84, 4.75, 46.83], [3.61, 4.86, 46.23], [0.53, 0.99, 46.24], [4.79, 2.87, 45.2], [4.82, 6.74, 45.2], [2.08, 0.94, 45.21], [2.06, 4.81, 45.21], [2.17, 2.87, 45.23], [1.97, 6.75, 45.22], [0.52, 4.74, 44.08], [3.62, 0.86, 44.08], [0.89, 1.02, 43.68], [3.24, 4.9, 43.68], [2.05, 6.76, 42.56], [2.09, 2.88, 42.56], [4.8, 4.82, 42.56], [4.8, 0.94, 42.56], [4.97, 6.76, 42.56], [4.63, 2.88, 42.56], [3.23, 0.88, 41.46], [0.91, 4.76, 41.46], [3.64, 4.91, 41.07], [0.49, 1.03, 41.07], [4.78, 2.91, 39.97], [4.82, 6.79, 39.97], [2.07, 0.97, 39.97], [2.07, 4.85, 39.97], [2.24, 2.91, 39.97], [1.9, 6.79, 39.97], [0.49, 4.79, 38.87], [3.64, 0.91, 38.87], [0.91, 1.06, 38.48], [3.23, 4.93, 38.48], [2.05, 6.81, 37.38], [2.09, 2.94, 37.38], [4.8, 4.88, 37.38], [4.8, 1.0, 37.38], [4.97, 6.81, 37.38], [4.63, 2.94, 37.38], [3.22, 0.9, 36.28], [0.92, 4.75, 36.28], [3.65, 4.99, 35.85], [0.48, 1.13, 35.84], [4.79, 2.97, 34.81], [4.83, 6.82, 34.8], [2.07, 1.0, 34.76], [2.06, 4.92, 34.76], [2.27, 2.95, 34.75], [1.86, 6.84, 34.81], [0.51, 4.78, 33.72], [3.59, 0.85, 33.68], [0.95, 1.17, 33.14], [3.16, 5.05, 33.17], [2.05, 6.92, 32.01], [2.16, 3.01, 32.21], [4.84, 4.91, 32.28], [4.76, 1.01, 32.29], [5.02, 6.83, 32.41], [4.57, 2.98, 32.43], [3.36, 1.23, 31.03], [0.74, 4.51, 31.03]], "largest_force_eV_per_A": 0.018}, "notes_on_the_results": {"warnings": ["Alone, the slab of Si₃Ge has states deep in its gap, as a face that isn't fully reconstructed does. Its bare levels, the dipole and the work may therefore be far from a real surface's, and so may the line-up where the crystals hardly bond.", "NdAlO₃'s bare levels, and so the dipole, are those of its partly filled plane, and may be far from a real surface's. So may the line-up, where the crystals hardly bond."]}, "run_times": ["structure search with the learned potential PET-MAD and D3 (122 atoms): 494 s on 16 vCPUs (AMD EPYC).", "r²SCAN+rVV10 potentials and edges of a bulk crystal in our DFT code, 2 runs (4 to 10 atoms): 4 to 5 s each on 16 vCPUs (AMD EPYC).", "HSE06 band edges of a bulk crystal in our DFT code (4 atoms): 7 s on 16 vCPUs (AMD EPYC).", "HSE06 band edges of a bulk crystal in our DFT code (10 atoms): 22 s on 16 vCPUs (AMD EPYC).", "r²SCAN+rVV10 relaxation of a slab in our DFT code, 3 runs (52 to 122 atoms): 110 to 326 s each on 16 vCPUs (AMD EPYC, Intel Xeon).", "r²SCAN+rVV10 single point of a slab in our DFT code, 3 runs (52 to 122 atoms): 27 to 199 s each on 16 vCPUs (AMD EPYC, Intel Xeon)."]}